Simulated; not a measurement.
{"series": "Thermal ALD from Mo((CH3)3CN)2(N(CH3)2)2 and O3 and then H2", "what_changes": "the film or its face", "about": "These values are gathered from the members' own records, and the series may have further members that aren't given here. A pair of members is compared in the methods that have both. The methods disagree on it if two put it in opposite orders, each by more than any stated margin, and it's otherwise too close to tell if one is within that margin. Signs are counted likewise. A percentage is null where the mean size is within the margin. Agreement between methods doesn't show that they're right.", "quantities": [{"quantity": "the lowest temperature at which the film grows, limited or not, in K", "methods_and_checks": ["Our own mean-field simulations of thermal ALD on one face of the film, every 25 °C from 50 to 650 °C, with rate constants from plane-wave DFT: rev-vdW-DF2's structures and vibrations, and each functional's single points. Doses are 10 Pa of the precursor for 2 s and 100 Pa of each co-reactant for 10 s. optB88-vdW is close kin to rev-vdW-DF2, and RPBE has no dispersion, which can give a molecule a false barrier to landing. The model has only the film's own surface and buries free carbon only where a quantity says so, so it can miss the decomposition that ends a real window. It assumes that by-products never return, so that an uphill cycle can run, that a dose of Si or B limits itself, and that just one layer of a compound film can react in a cycle, and mixes freely. It also assumes that H and a co-reactant's own species don't crowd the precursor's, though in DFT's layers they do. Many windows rest on that, so a note gives rev-vdW-DF2's value with shared crowding where it differs. Each cycle has its own list of steps, whose choice can change a carbon-bearing precursor's growth hundreds of times, and decide whether there is any. A full layer can jam, since a step's products need their whole size in it, which can give a false lack of growth. Growth can be very sensitive to those sizes: making one residue 7% smaller cut one cycle's a hundredfold, and giving fragments that differ only in H their own sizes, in place of one, moved some onsets by over 200 K, in several functionals alike. Growth counts as the film's where it's near its composition, the precursor doesn't go on depositing with its residues, and no one foreign solid stays favoured, with over one atom a nm² of its foreign elements on the face, through all the doses (in unlimited growth, the precursor's) of the last cycle, or of most of the last ones where they swing. One usually is after some dose, so a real film may be impure. Growth doesn't count as self-limited where a longer dose of the precursor, or of a co-reactant with Al or Zn, was found to raise the deposit steeply, to several layers. All four functionals put every checked deposition from a halide, a carbonyl or RuO4 too far uphill, by about half of its enthalpy's mean size, so a lack of growth, or etching, may be false even where they agree. This model missed our pass mark against published processes (70% of each outcome right, and temperatures within 50 K, better than guessing their median and 75% in order). So did an earlier version, whose cases guided its changes. It ran at its own doses, on flat faces, and is fitted to no case, but wasn't built blind to any. Growth counted, self-limited or not, at any temperature that the paper tried, unless one foreign solid stayed favoured. The figures are rev-vdW-DF2's. Its new cases are too few for a pass. Of 6 processes that grew the metal, it grew it in 3, but all of those are just old cases with one more dose. In 6 that grew an oxide or a nitride, it grew no metal, but nothing else either. For 7 precursors, its temperatures of decomposition were a mean 219 K from the published ones (42% of the absolute temperature; +162 K with its sign), or 120 K (23%; +40 K) if their carbon can become graphite, against 85 K for guessing their median. Many of the published ones are only upper bounds, and one is disputed. On the old cases, which are no test of the changes, it grew the metal in 19 of the 24 that did (RPBE in 4, and rev-vdW-DF2 in 2 if every adsorbate crowds every other), and wrongly in 3 of the 11 that didn't. It was off by 78 K (16%; +58 K) in 18 lowest reported temperatures of growth, against 47 K for guessing, and by 267 K (50%; +255 K) in 8 of decomposition, or 126 K (24%; +37 K) with graphite, against 86 K. Temperatures outside 50 to 650 °C count as those ends, and without graphite 9 of the 15 precursors didn't decompose below 650 °C. Most of the processes that grew the metal burn the ligands of Ru, Rh or Ir, and none confirms the model's growth from a chloride, or of a silicide or an aluminide. The model also missed our pass mark on published processes for Co, Cu, Ni, Pt, W and four nitrides, with no silicide or aluminide among them. They were listed beforehand, but the model was then changed after runs on closely related cycles, and a few weren't calculated. In rev-vdW-DF2 it grew the metal in 13 of 15 that did (7 if every adsorbate crowds every other, and 4 in RPBE), though two of those were only a Cu precursor's own decomposition. The count stayed at 13 until more of nitrogen's steps were added, which made it 14, but that came after these results had been seen, so the gain is no test. It grew the metal in just 2 of 12 more that had been set aside as poorer tests. It grew a conducting nitride in 2 of 10 that did, and only from 450 °C. Of 28 that gave an oxide, another nitride or nothing, it wrongly grew the conductor in 11 (4 with that crowding), and nothing in 14. With O₂ or O₃ as the only co-reactant, all 12 processes of Co, Cu, Ni and W really gave oxides, but it gave the metal in 7. It was off by a mean 122 K (23% of the absolute temperature; +89 K with its sign) in 11 lowest reported temperatures of growth, most of all on the nitrides, against 79 K for guessing their median. In 11 temperatures of decomposition, many only bounds and none on Cu or Ni, it was off by 264 K (51%; +264 K), or 135 K (26%; +84 K) with graphite, against 66 K. Those figures count as 650 °C the 2 that didn't grow below that, and the 7 that didn't decompose (1 with graphite)."], "members": [{"member": "Mo(110)", "note": "None up to 923 K in RPBE. With shared crowding, none. At 525 °C rev-vdW-DF2 favours solid MoC after Mo((CH3)3CN)2(N(CH3)2)2, by 0.28 eV an atom; and MoO2 after O3, by 1.57 eV an atom. The model keeps such atoms on top, for another dose to remove, so a real film may be less pure, or that solid. The precursor's carbon has no sink in the model's main runs, so any that stays shuts the face, and limits the growth by assumption. A lack of deposition by the precursor alone, or a window's upper end, is therefore no sign that it's stable. In the other limit, if its carbon can also become graphite with no barrier, which may be too easy, the precursor alone first goes on depositing at 550 °C in rev-vdW-DF2. Only bare C atoms and chains become graphite, so any other fragments can jam the face, and delay that by over 100 K. Near or below the simulated amounts of O*, DFT's layers rebuild the face or react, so their saturation is unsure, and a real face may go on reacting.", "rev-vdW-DF2": 798.0, "r²SCAN+rVV10": 873.0, "optB88-vdW": 773.0}, {"member": "Mo(111)", "note": "None up to 923 K in RPBE. With shared crowding, 898 K. At 400 °C rev-vdW-DF2 favours solid MoC after Mo((CH3)3CN)2(N(CH3)2)2, by 0.28 eV an atom; and MoO2 after O3, by 1.52 eV an atom. The model keeps such atoms on top, for another dose to remove, so a real film may be less pure, or that solid. The precursor's carbon has no sink in the model's main runs, so any that stays shuts the face, and limits the growth by assumption. A lack of deposition by the precursor alone, or a window's upper end, is therefore no sign that it's stable. In the other limit, if its carbon can also become graphite with no barrier, which may be too easy, the precursor alone first goes on depositing at 225 °C in rev-vdW-DF2. Only bare C atoms and chains become graphite, so any other fragments can jam the face, and delay that by over 100 K. MoO3 leaves as fast as its vapour pressure in the model allows at 625 to 650 °C in rev-vdW-DF2; 300 to 375 °C in RPBE. That rate is an upper bound, and the pressure can be several powers of ten off, so any etching, onset or end of growth there is unsure. At 325 °C in RPBE the cycles don't settle, but swing, and their mean is given. Such swings need the model's uniform layer, and may not be real. Up to 400 °C the film is etched as MoO3 in only some functionals (325 to 400 °C in RPBE), so that may be their error. At 325 °C that gas's vapour pressure is about 1e-17 Pa in rev-vdW-DF2, 1e-21 Pa in r²SCAN+rVV10, 1e-19 Pa in optB88-vdW and 1e-6 Pa in RPBE. Near or below the simulated amounts of O*, DFT's layers rebuild the face or react, so their saturation is unsure, and a real face may go on reacting.", "rev-vdW-DF2": 648.0, "r²SCAN+rVV10": 648.0, "optB88-vdW": 698.0}, {"member": "Mo(321)", "note": "None up to 923 K in RPBE. With shared crowding, none. At 375 °C rev-vdW-DF2 favours solid MoC after Mo((CH3)3CN)2(N(CH3)2)2, by 0.27 eV an atom; and MoO2 after O3, by 1.68 eV an atom; and MoO2 after H2, by 0.40 eV an atom. The model keeps such atoms on top, for another dose to remove, so a real film may be less pure, or that solid. In the model all sites are alike, and each fragment and top has the best place that was found, so on this face every site can act as the step's edge, and the terraces have no paths of their own. The precursor's carbon has no sink in the model's main runs, so any that stays shuts the face, and limits the growth by assumption. A lack of deposition by the precursor alone, or a window's upper end, is therefore no sign that it's stable. In the other limit, if its carbon can also become graphite with no barrier, which may be too easy, the precursor alone first goes on depositing at 325 °C in rev-vdW-DF2. Only bare C atoms and chains become graphite, so any other fragments can jam the face, and delay that by over 100 K. MoO3 leaves as fast as its vapour pressure in the model allows at 350 °C in RPBE. That rate is an upper bound, and the pressure can be several powers of ten off, so any etching, onset or end of growth there is unsure. Up to 400 °C the film is etched as MoO3 in only some functionals (350 °C in RPBE), so that may be their error. At 350 °C that gas's vapour pressure is about 1e-16 Pa in rev-vdW-DF2, 1e-20 Pa in r²SCAN+rVV10, 1e-17 Pa in optB88-vdW and 1e-5 Pa in RPBE. Near or below the simulated amounts of C* and O*, DFT's layers rebuild the face or react, so their saturation is unsure, and a real face may go on reacting.", "rev-vdW-DF2": 623.0, "r²SCAN+rVV10": 673.0, "optB88-vdW": 648.0}], "agreement": {"margin": 25.0, "all methods": {"on_each_member's_sign": {"agree": 3, "disagree": 0}, "on_each_pair's_order": {"agree": 2, "disagree": 0, "too_close_to_tell": 1}}, "r²SCAN+rVV10 against rev-vdW-DF2": {"on_each_member's_sign": {"agree": 3, "disagree": 0}, "on_each_pair's_order": {"agree": 2, "disagree": 0, "too_close_to_tell": 1}, "mean_difference": 41.7, "mean_absolute_difference_as_percent_of_the_mean_size": 6.0, "mean_absolute_difference_in_changes_between_members_as_percent_of_their_mean_size": 42.9}, "optB88-vdW against rev-vdW-DF2": {"on_each_member's_sign": {"agree": 3, "disagree": 0}, "on_each_pair's_order": {"agree": 2, "disagree": 0, "too_close_to_tell": 1}, "mean_difference": 16.7, "mean_absolute_difference_as_percent_of_the_mean_size": 4.8, "mean_absolute_difference_in_changes_between_members_as_percent_of_their_mean_size": 42.9}}}, {"quantity": "the lowest temperature at which one dose of the precursor by itself leaves a C atom a nm² in broken ligands, in K", "methods_and_checks": ["Our own mean-field simulations of thermal ALD on one face of the film, every 25 °C from 50 to 650 °C, with rate constants from plane-wave DFT: rev-vdW-DF2's structures and vibrations, and each functional's single points. Doses are 10 Pa of the precursor for 2 s and 100 Pa of each co-reactant for 10 s. optB88-vdW is close kin to rev-vdW-DF2, and RPBE has no dispersion, which can give a molecule a false barrier to landing. The model has only the film's own surface and buries free carbon only where a quantity says so, so it can miss the decomposition that ends a real window. It assumes that by-products never return, so that an uphill cycle can run, that a dose of Si or B limits itself, and that just one layer of a compound film can react in a cycle, and mixes freely. It also assumes that H and a co-reactant's own species don't crowd the precursor's, though in DFT's layers they do. Many windows rest on that, so a note gives rev-vdW-DF2's value with shared crowding where it differs. Each cycle has its own list of steps, whose choice can change a carbon-bearing precursor's growth hundreds of times, and decide whether there is any. A full layer can jam, since a step's products need their whole size in it, which can give a false lack of growth. Growth can be very sensitive to those sizes: making one residue 7% smaller cut one cycle's a hundredfold, and giving fragments that differ only in H their own sizes, in place of one, moved some onsets by over 200 K, in several functionals alike. Growth counts as the film's where it's near its composition, the precursor doesn't go on depositing with its residues, and no one foreign solid stays favoured, with over one atom a nm² of its foreign elements on the face, through all the doses (in unlimited growth, the precursor's) of the last cycle, or of most of the last ones where they swing. One usually is after some dose, so a real film may be impure. Growth doesn't count as self-limited where a longer dose of the precursor, or of a co-reactant with Al or Zn, was found to raise the deposit steeply, to several layers. All four functionals put every checked deposition from a halide, a carbonyl or RuO4 too far uphill, by about half of its enthalpy's mean size, so a lack of growth, or etching, may be false even where they agree. This model missed our pass mark against published processes (70% of each outcome right, and temperatures within 50 K, better than guessing their median and 75% in order). So did an earlier version, whose cases guided its changes. It ran at its own doses, on flat faces, and is fitted to no case, but wasn't built blind to any. Growth counted, self-limited or not, at any temperature that the paper tried, unless one foreign solid stayed favoured. The figures are rev-vdW-DF2's. Its new cases are too few for a pass. Of 6 processes that grew the metal, it grew it in 3, but all of those are just old cases with one more dose. In 6 that grew an oxide or a nitride, it grew no metal, but nothing else either. For 7 precursors, its temperatures of decomposition were a mean 219 K from the published ones (42% of the absolute temperature; +162 K with its sign), or 120 K (23%; +40 K) if their carbon can become graphite, against 85 K for guessing their median. Many of the published ones are only upper bounds, and one is disputed. On the old cases, which are no test of the changes, it grew the metal in 19 of the 24 that did (RPBE in 4, and rev-vdW-DF2 in 2 if every adsorbate crowds every other), and wrongly in 3 of the 11 that didn't. It was off by 78 K (16%; +58 K) in 18 lowest reported temperatures of growth, against 47 K for guessing, and by 267 K (50%; +255 K) in 8 of decomposition, or 126 K (24%; +37 K) with graphite, against 86 K. Temperatures outside 50 to 650 °C count as those ends, and without graphite 9 of the 15 precursors didn't decompose below 650 °C. Most of the processes that grew the metal burn the ligands of Ru, Rh or Ir, and none confirms the model's growth from a chloride, or of a silicide or an aluminide. The model also missed our pass mark on published processes for Co, Cu, Ni, Pt, W and four nitrides, with no silicide or aluminide among them. They were listed beforehand, but the model was then changed after runs on closely related cycles, and a few weren't calculated. In rev-vdW-DF2 it grew the metal in 13 of 15 that did (7 if every adsorbate crowds every other, and 4 in RPBE), though two of those were only a Cu precursor's own decomposition. The count stayed at 13 until more of nitrogen's steps were added, which made it 14, but that came after these results had been seen, so the gain is no test. It grew the metal in just 2 of 12 more that had been set aside as poorer tests. It grew a conducting nitride in 2 of 10 that did, and only from 450 °C. Of 28 that gave an oxide, another nitride or nothing, it wrongly grew the conductor in 11 (4 with that crowding), and nothing in 14. With O₂ or O₃ as the only co-reactant, all 12 processes of Co, Cu, Ni and W really gave oxides, but it gave the metal in 7. It was off by a mean 122 K (23% of the absolute temperature; +89 K with its sign) in 11 lowest reported temperatures of growth, most of all on the nitrides, against 79 K for guessing their median. In 11 temperatures of decomposition, many only bounds and none on Cu or Ni, it was off by 264 K (51%; +264 K), or 135 K (26%; +84 K) with graphite, against 66 K. Those figures count as 650 °C the 2 that didn't grow below that, and the 7 that didn't decompose (1 with graphite)."], "members": [{"member": "Mo(110)", "note": "None up to 923 K in RPBE. Perhaps lower in rev-vdW-DF2, r²SCAN+rVV10 and optB88-vdW. The precursor's carbon has no sink in the model's main runs, so any that stays shuts the face, and limits the growth by assumption. A lack of deposition by the precursor alone, or a window's upper end, is therefore no sign that it's stable. In the other limit, if its carbon can also become graphite with no barrier, which may be too easy, the precursor alone first goes on depositing at 550 °C in rev-vdW-DF2. Only bare C atoms and chains become graphite, so any other fragments can jam the face, and delay that by over 100 K.", "rev-vdW-DF2": 323.0, "r²SCAN+rVV10": 323.0, "optB88-vdW": 323.0}, {"member": "Mo(111)", "note": "None up to 923 K in RPBE. Perhaps lower in rev-vdW-DF2, r²SCAN+rVV10 and optB88-vdW. The precursor's carbon has no sink in the model's main runs, so any that stays shuts the face, and limits the growth by assumption. A lack of deposition by the precursor alone, or a window's upper end, is therefore no sign that it's stable. In the other limit, if its carbon can also become graphite with no barrier, which may be too easy, the precursor alone first goes on depositing at 225 °C in rev-vdW-DF2. Only bare C atoms and chains become graphite, so any other fragments can jam the face, and delay that by over 100 K.", "rev-vdW-DF2": 323.0, "r²SCAN+rVV10": 323.0, "optB88-vdW": 323.0}, {"member": "Mo(321)", "note": "Perhaps lower in rev-vdW-DF2, r²SCAN+rVV10, optB88-vdW and RPBE. In the model all sites are alike, and each fragment and top has the best place that was found, so on this face every site can act as the step's edge, and the terraces have no paths of their own. The precursor's carbon has no sink in the model's main runs, so any that stays shuts the face, and limits the growth by assumption. A lack of deposition by the precursor alone, or a window's upper end, is therefore no sign that it's stable. In the other limit, if its carbon can also become graphite with no barrier, which may be too easy, the precursor alone first goes on depositing at 325 °C in rev-vdW-DF2. Only bare C atoms and chains become graphite, so any other fragments can jam the face, and delay that by over 100 K. Near or below the simulated amounts of C*, DFT's layers rebuild the face or react, so their saturation is unsure, and a real face may go on reacting.", "rev-vdW-DF2": 323.0, "r²SCAN+rVV10": 323.0, "optB88-vdW": 323.0, "RPBE": 323.0}], "agreement": {"margin": 25.0, "all methods but RPBE": {"on_each_member's_sign": {"agree": 3, "disagree": 0}, "on_each_pair's_order": {"agree": 0, "disagree": 0, "too_close_to_tell": 3}}, "all methods": {"on_each_member's_sign": {"agree": 3, "disagree": 0}, "on_each_pair's_order": {"agree": 0, "disagree": 0, "too_close_to_tell": 3}}, "r²SCAN+rVV10 against rev-vdW-DF2": {"on_each_member's_sign": {"agree": 3, "disagree": 0}, "on_each_pair's_order": {"agree": 0, "disagree": 0, "too_close_to_tell": 3}, "mean_difference": 0.0, "mean_absolute_difference_as_percent_of_the_mean_size": 0.0, "mean_absolute_difference_in_changes_between_members_as_percent_of_their_mean_size": null}, "optB88-vdW against rev-vdW-DF2": {"on_each_member's_sign": {"agree": 3, "disagree": 0}, "on_each_pair's_order": {"agree": 0, "disagree": 0, "too_close_to_tell": 3}, "mean_difference": 0.0, "mean_absolute_difference_as_percent_of_the_mean_size": 0.0, "mean_absolute_difference_in_changes_between_members_as_percent_of_their_mean_size": null}}}, {"quantity": "the lowest temperature at which the precursor by itself goes on depositing if its carbon can also become graphite with no barrier, in K", "methods_and_checks": ["Our own mean-field simulations of thermal ALD on one face of the film, every 25 °C from 50 to 650 °C, with rate constants from plane-wave DFT: rev-vdW-DF2's structures and vibrations, and each functional's single points. Doses are 10 Pa of the precursor for 2 s and 100 Pa of each co-reactant for 10 s. optB88-vdW is close kin to rev-vdW-DF2, and RPBE has no dispersion, which can give a molecule a false barrier to landing. The model has only the film's own surface and buries free carbon only where a quantity says so, so it can miss the decomposition that ends a real window. It assumes that by-products never return, so that an uphill cycle can run, that a dose of Si or B limits itself, and that just one layer of a compound film can react in a cycle, and mixes freely. It also assumes that H and a co-reactant's own species don't crowd the precursor's, though in DFT's layers they do. Many windows rest on that, so a note gives rev-vdW-DF2's value with shared crowding where it differs. Each cycle has its own list of steps, whose choice can change a carbon-bearing precursor's growth hundreds of times, and decide whether there is any. A full layer can jam, since a step's products need their whole size in it, which can give a false lack of growth. Growth can be very sensitive to those sizes: making one residue 7% smaller cut one cycle's a hundredfold, and giving fragments that differ only in H their own sizes, in place of one, moved some onsets by over 200 K, in several functionals alike. Growth counts as the film's where it's near its composition, the precursor doesn't go on depositing with its residues, and no one foreign solid stays favoured, with over one atom a nm² of its foreign elements on the face, through all the doses (in unlimited growth, the precursor's) of the last cycle, or of most of the last ones where they swing. One usually is after some dose, so a real film may be impure. Growth doesn't count as self-limited where a longer dose of the precursor, or of a co-reactant with Al or Zn, was found to raise the deposit steeply, to several layers. All four functionals put every checked deposition from a halide, a carbonyl or RuO4 too far uphill, by about half of its enthalpy's mean size, so a lack of growth, or etching, may be false even where they agree. This model missed our pass mark against published processes (70% of each outcome right, and temperatures within 50 K, better than guessing their median and 75% in order). So did an earlier version, whose cases guided its changes. It ran at its own doses, on flat faces, and is fitted to no case, but wasn't built blind to any. Growth counted, self-limited or not, at any temperature that the paper tried, unless one foreign solid stayed favoured. The figures are rev-vdW-DF2's. Its new cases are too few for a pass. Of 6 processes that grew the metal, it grew it in 3, but all of those are just old cases with one more dose. In 6 that grew an oxide or a nitride, it grew no metal, but nothing else either. For 7 precursors, its temperatures of decomposition were a mean 219 K from the published ones (42% of the absolute temperature; +162 K with its sign), or 120 K (23%; +40 K) if their carbon can become graphite, against 85 K for guessing their median. Many of the published ones are only upper bounds, and one is disputed. On the old cases, which are no test of the changes, it grew the metal in 19 of the 24 that did (RPBE in 4, and rev-vdW-DF2 in 2 if every adsorbate crowds every other), and wrongly in 3 of the 11 that didn't. It was off by 78 K (16%; +58 K) in 18 lowest reported temperatures of growth, against 47 K for guessing, and by 267 K (50%; +255 K) in 8 of decomposition, or 126 K (24%; +37 K) with graphite, against 86 K. Temperatures outside 50 to 650 °C count as those ends, and without graphite 9 of the 15 precursors didn't decompose below 650 °C. Most of the processes that grew the metal burn the ligands of Ru, Rh or Ir, and none confirms the model's growth from a chloride, or of a silicide or an aluminide. The model also missed our pass mark on published processes for Co, Cu, Ni, Pt, W and four nitrides, with no silicide or aluminide among them. They were listed beforehand, but the model was then changed after runs on closely related cycles, and a few weren't calculated. In rev-vdW-DF2 it grew the metal in 13 of 15 that did (7 if every adsorbate crowds every other, and 4 in RPBE), though two of those were only a Cu precursor's own decomposition. The count stayed at 13 until more of nitrogen's steps were added, which made it 14, but that came after these results had been seen, so the gain is no test. It grew the metal in just 2 of 12 more that had been set aside as poorer tests. It grew a conducting nitride in 2 of 10 that did, and only from 450 °C. Of 28 that gave an oxide, another nitride or nothing, it wrongly grew the conductor in 11 (4 with that crowding), and nothing in 14. With O₂ or O₃ as the only co-reactant, all 12 processes of Co, Cu, Ni and W really gave oxides, but it gave the metal in 7. It was off by a mean 122 K (23% of the absolute temperature; +89 K with its sign) in 11 lowest reported temperatures of growth, most of all on the nitrides, against 79 K for guessing their median. In 11 temperatures of decomposition, many only bounds and none on Cu or Ni, it was off by 264 K (51%; +264 K), or 135 K (26%; +84 K) with graphite, against 66 K. Those figures count as 650 °C the 2 that didn't grow below that, and the 7 that didn't decompose (1 with graphite)."], "members": [{"member": "Mo(110)", "note": "No temperature can be given in RPBE. The precursor's carbon has no sink in the model's main runs, so any that stays shuts the face, and limits the growth by assumption. A lack of deposition by the precursor alone, or a window's upper end, is therefore no sign that it's stable. In the other limit, if its carbon can also become graphite with no barrier, which may be too easy, the precursor alone first goes on depositing at 550 °C in rev-vdW-DF2. Only bare C atoms and chains become graphite, so any other fragments can jam the face, and delay that by over 100 K.", "rev-vdW-DF2": 823.0, "r²SCAN+rVV10": 873.0, "optB88-vdW": 823.0}, {"member": "Mo(111)", "note": "No temperature can be given in RPBE. The precursor's carbon has no sink in the model's main runs, so any that stays shuts the face, and limits the growth by assumption. A lack of deposition by the precursor alone, or a window's upper end, is therefore no sign that it's stable. In the other limit, if its carbon can also become graphite with no barrier, which may be too easy, the precursor alone first goes on depositing at 225 °C in rev-vdW-DF2. Only bare C atoms and chains become graphite, so any other fragments can jam the face, and delay that by over 100 K.", "rev-vdW-DF2": 498.0, "r²SCAN+rVV10": 523.0, "optB88-vdW": 523.0}, {"member": "Mo(321)", "note": "No temperature can be given in RPBE. With shared crowding, 573 K. In the model all sites are alike, and each fragment and top has the best place that was found, so on this face every site can act as the step's edge, and the terraces have no paths of their own. The precursor's carbon has no sink in the model's main runs, so any that stays shuts the face, and limits the growth by assumption. A lack of deposition by the precursor alone, or a window's upper end, is therefore no sign that it's stable. In the other limit, if its carbon can also become graphite with no barrier, which may be too easy, the precursor alone first goes on depositing at 325 °C in rev-vdW-DF2. Only bare C atoms and chains become graphite, so any other fragments can jam the face, and delay that by over 100 K. Near or below the simulated amounts of C*, DFT's layers rebuild the face or react, so their saturation is unsure, and a real face may go on reacting.", "rev-vdW-DF2": 598.0, "r²SCAN+rVV10": 598.0, "optB88-vdW": 598.0}], "agreement": {"margin": 25.0, "all methods": {"on_each_member's_sign": {"agree": 3, "disagree": 0}, "on_each_pair's_order": {"agree": 3, "disagree": 0}}, "r²SCAN+rVV10 against rev-vdW-DF2": {"on_each_member's_sign": {"agree": 3, "disagree": 0}, "on_each_pair's_order": {"agree": 3, "disagree": 0}, "mean_difference": 25.0, "mean_absolute_difference_as_percent_of_the_mean_size": 3.9, "mean_absolute_difference_in_changes_between_members_as_percent_of_their_mean_size": 15.4}, "optB88-vdW against rev-vdW-DF2": {"on_each_member's_sign": {"agree": 3, "disagree": 0}, "on_each_pair's_order": {"agree": 3, "disagree": 0}, "mean_difference": 8.33, "mean_absolute_difference_as_percent_of_the_mean_size": 1.3, "mean_absolute_difference_in_changes_between_members_as_percent_of_their_mean_size": 7.7}}}, {"quantity": "the width of the film's window of self-limited growth up to 400 °C, in K (25 for each temperature in it)", "methods_and_checks": ["Our own mean-field simulations of thermal ALD on one face of the film, every 25 °C from 50 to 650 °C, with rate constants from plane-wave DFT: rev-vdW-DF2's structures and vibrations, and each functional's single points. Doses are 10 Pa of the precursor for 2 s and 100 Pa of each co-reactant for 10 s. optB88-vdW is close kin to rev-vdW-DF2, and RPBE has no dispersion, which can give a molecule a false barrier to landing. The model has only the film's own surface and buries free carbon only where a quantity says so, so it can miss the decomposition that ends a real window. It assumes that by-products never return, so that an uphill cycle can run, that a dose of Si or B limits itself, and that just one layer of a compound film can react in a cycle, and mixes freely. It also assumes that H and a co-reactant's own species don't crowd the precursor's, though in DFT's layers they do. Many windows rest on that, so a note gives rev-vdW-DF2's value with shared crowding where it differs. Each cycle has its own list of steps, whose choice can change a carbon-bearing precursor's growth hundreds of times, and decide whether there is any. A full layer can jam, since a step's products need their whole size in it, which can give a false lack of growth. Growth can be very sensitive to those sizes: making one residue 7% smaller cut one cycle's a hundredfold, and giving fragments that differ only in H their own sizes, in place of one, moved some onsets by over 200 K, in several functionals alike. Growth counts as the film's where it's near its composition, the precursor doesn't go on depositing with its residues, and no one foreign solid stays favoured, with over one atom a nm² of its foreign elements on the face, through all the doses (in unlimited growth, the precursor's) of the last cycle, or of most of the last ones where they swing. One usually is after some dose, so a real film may be impure. Growth doesn't count as self-limited where a longer dose of the precursor, or of a co-reactant with Al or Zn, was found to raise the deposit steeply, to several layers. All four functionals put every checked deposition from a halide, a carbonyl or RuO4 too far uphill, by about half of its enthalpy's mean size, so a lack of growth, or etching, may be false even where they agree. This model missed our pass mark against published processes (70% of each outcome right, and temperatures within 50 K, better than guessing their median and 75% in order). So did an earlier version, whose cases guided its changes. It ran at its own doses, on flat faces, and is fitted to no case, but wasn't built blind to any. Growth counted, self-limited or not, at any temperature that the paper tried, unless one foreign solid stayed favoured. The figures are rev-vdW-DF2's. Its new cases are too few for a pass. Of 6 processes that grew the metal, it grew it in 3, but all of those are just old cases with one more dose. In 6 that grew an oxide or a nitride, it grew no metal, but nothing else either. For 7 precursors, its temperatures of decomposition were a mean 219 K from the published ones (42% of the absolute temperature; +162 K with its sign), or 120 K (23%; +40 K) if their carbon can become graphite, against 85 K for guessing their median. Many of the published ones are only upper bounds, and one is disputed. On the old cases, which are no test of the changes, it grew the metal in 19 of the 24 that did (RPBE in 4, and rev-vdW-DF2 in 2 if every adsorbate crowds every other), and wrongly in 3 of the 11 that didn't. It was off by 78 K (16%; +58 K) in 18 lowest reported temperatures of growth, against 47 K for guessing, and by 267 K (50%; +255 K) in 8 of decomposition, or 126 K (24%; +37 K) with graphite, against 86 K. Temperatures outside 50 to 650 °C count as those ends, and without graphite 9 of the 15 precursors didn't decompose below 650 °C. Most of the processes that grew the metal burn the ligands of Ru, Rh or Ir, and none confirms the model's growth from a chloride, or of a silicide or an aluminide. The model also missed our pass mark on published processes for Co, Cu, Ni, Pt, W and four nitrides, with no silicide or aluminide among them. They were listed beforehand, but the model was then changed after runs on closely related cycles, and a few weren't calculated. In rev-vdW-DF2 it grew the metal in 13 of 15 that did (7 if every adsorbate crowds every other, and 4 in RPBE), though two of those were only a Cu precursor's own decomposition. The count stayed at 13 until more of nitrogen's steps were added, which made it 14, but that came after these results had been seen, so the gain is no test. It grew the metal in just 2 of 12 more that had been set aside as poorer tests. It grew a conducting nitride in 2 of 10 that did, and only from 450 °C. Of 28 that gave an oxide, another nitride or nothing, it wrongly grew the conductor in 11 (4 with that crowding), and nothing in 14. With O₂ or O₃ as the only co-reactant, all 12 processes of Co, Cu, Ni and W really gave oxides, but it gave the metal in 7. It was off by a mean 122 K (23% of the absolute temperature; +89 K with its sign) in 11 lowest reported temperatures of growth, most of all on the nitrides, against 79 K for guessing their median. In 11 temperatures of decomposition, many only bounds and none on Cu or Ni, it was off by 264 K (51%; +264 K), or 135 K (26%; +84 K) with graphite, against 66 K. Those figures count as 650 °C the 2 that didn't grow below that, and the 7 that didn't decompose (1 with graphite)."], "members": [{"member": "Mo(110)", "note": "The precursor's carbon has no sink in the model's main runs, so any that stays shuts the face, and limits the growth by assumption. A lack of deposition by the precursor alone, or a window's upper end, is therefore no sign that it's stable. In the other limit, if its carbon can also become graphite with no barrier, which may be too easy, the precursor alone first goes on depositing at 550 °C in rev-vdW-DF2. Only bare C atoms and chains become graphite, so any other fragments can jam the face, and delay that by over 100 K. Near or below the simulated amounts of O*, DFT's layers rebuild the face or react, so their saturation is unsure, and a real face may go on reacting.", "rev-vdW-DF2": 0.0, "r²SCAN+rVV10": 0.0, "optB88-vdW": 0.0, "RPBE": 0.0}, {"member": "Mo(111)", "note": "With shared crowding, 0 K. The precursor's own deposition leaves 0 K of rev-vdW-DF2's window if its carbon can also become graphite with no barrier. At 400 °C rev-vdW-DF2 favours solid MoC after Mo((CH3)3CN)2(N(CH3)2)2, by 0.28 eV an atom; and MoO2 after O3, by 1.52 eV an atom. The model keeps such atoms on top, for another dose to remove, so a real film may be less pure, or that solid. The precursor's carbon has no sink in the model's main runs, so any that stays shuts the face, and limits the growth by assumption. A lack of deposition by the precursor alone, or a window's upper end, is therefore no sign that it's stable. In the other limit, if its carbon can also become graphite with no barrier, which may be too easy, the precursor alone first goes on depositing at 225 °C in rev-vdW-DF2. Only bare C atoms and chains become graphite, so any other fragments can jam the face, and delay that by over 100 K. MoO3 leaves as fast as its vapour pressure in the model allows at 625 to 650 °C in rev-vdW-DF2; 300 to 375 °C in RPBE. That rate is an upper bound, and the pressure can be several powers of ten off, so any etching, onset or end of growth there is unsure. At 325 °C in RPBE the cycles don't settle, but swing, and their mean is given. Such swings need the model's uniform layer, and may not be real. Up to 400 °C the film is etched as MoO3 in only some functionals (325 to 400 °C in RPBE), so that may be their error. At 325 °C that gas's vapour pressure is about 1e-17 Pa in rev-vdW-DF2, 1e-21 Pa in r²SCAN+rVV10, 1e-19 Pa in optB88-vdW and 1e-6 Pa in RPBE. Near or below the simulated amounts of O*, DFT's layers rebuild the face or react, so their saturation is unsure, and a real face may go on reacting.", "rev-vdW-DF2": 50.0, "r²SCAN+rVV10": 50.0, "optB88-vdW": 0.0, "RPBE": 0.0}, {"member": "Mo(321)", "note": "With shared crowding, 0 K. The precursor's own deposition leaves 0 K of rev-vdW-DF2's window if its carbon can also become graphite with no barrier. At 375 °C rev-vdW-DF2 favours solid MoC after Mo((CH3)3CN)2(N(CH3)2)2, by 0.27 eV an atom; and MoO2 after O3, by 1.68 eV an atom; and MoO2 after H2, by 0.40 eV an atom. The model keeps such atoms on top, for another dose to remove, so a real film may be less pure, or that solid. In the model all sites are alike, and each fragment and top has the best place that was found, so on this face every site can act as the step's edge, and the terraces have no paths of their own. The precursor's carbon has no sink in the model's main runs, so any that stays shuts the face, and limits the growth by assumption. A lack of deposition by the precursor alone, or a window's upper end, is therefore no sign that it's stable. In the other limit, if its carbon can also become graphite with no barrier, which may be too easy, the precursor alone first goes on depositing at 325 °C in rev-vdW-DF2. Only bare C atoms and chains become graphite, so any other fragments can jam the face, and delay that by over 100 K. MoO3 leaves as fast as its vapour pressure in the model allows at 350 °C in RPBE. That rate is an upper bound, and the pressure can be several powers of ten off, so any etching, onset or end of growth there is unsure. Up to 400 °C the film is etched as MoO3 in only some functionals (350 °C in RPBE), so that may be their error. At 350 °C that gas's vapour pressure is about 1e-16 Pa in rev-vdW-DF2, 1e-20 Pa in r²SCAN+rVV10, 1e-17 Pa in optB88-vdW and 1e-5 Pa in RPBE. Near or below the simulated amounts of C* and O*, DFT's layers rebuild the face or react, so their saturation is unsure, and a real face may go on reacting.", "rev-vdW-DF2": 75.0, "r²SCAN+rVV10": 25.0, "optB88-vdW": 50.0, "RPBE": 0.0}], "agreement": {"margin": 25.0, "all methods but RPBE": {"on_each_member's_sign": {"agree": 0, "disagree": 0, "too_close_to_tell": 3}, "on_each_pair's_order": {"agree": 0, "disagree": 0, "too_close_to_tell": 3}}, "all methods": {"on_each_member's_sign": {"agree": 0, "disagree": 0, "too_close_to_tell": 3}, "on_each_pair's_order": {"agree": 0, "disagree": 0, "too_close_to_tell": 3}}, "r²SCAN+rVV10 against rev-vdW-DF2": {"on_each_member's_sign": {"agree": 1, "disagree": 0, "too_close_to_tell": 2}, "on_each_pair's_order": {"agree": 1, "disagree": 0, "too_close_to_tell": 2}, "mean_difference": -16.7, "mean_absolute_difference_as_percent_of_the_mean_size": 40.0, "mean_absolute_difference_in_changes_between_members_as_percent_of_their_mean_size": 66.7}, "optB88-vdW against rev-vdW-DF2": {"on_each_member's_sign": {"agree": 1, "disagree": 0, "too_close_to_tell": 2}, "on_each_pair's_order": {"agree": 1, "disagree": 0, "too_close_to_tell": 2}, "mean_difference": -25.0, "mean_absolute_difference_as_percent_of_the_mean_size": 60.0, "mean_absolute_difference_in_changes_between_members_as_percent_of_their_mean_size": 66.7}, "RPBE against rev-vdW-DF2": {"on_each_member's_sign": {"agree": 0, "disagree": 0, "too_close_to_tell": 3}, "on_each_pair's_order": {"agree": 0, "disagree": 0, "too_close_to_tell": 3}, "mean_difference": -41.7, "mean_absolute_difference_as_percent_of_the_mean_size": 100.0, "mean_absolute_difference_in_changes_between_members_as_percent_of_their_mean_size": 100.0}}}]}